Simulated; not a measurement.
{"formula": "NaCaF3", "space_group": "Pnma", "property": "Bader charges", "method": {"name": "r²SCAN, with Bader's analysis of the density", "program": "our DFT code", "known_error": "In our tests on over 100 crystals, our DFT code's and VASP's mean charges of an element differed by 0.01 e in the median, and by about 0.3 e at most, in perchlorates, where our DFT code's match a calculation with all the electrons."}, "notes": ["A Bader charge is not an oxidation state: in a salt it's usually smaller, and in an alloy it also counts how the atoms share the space.", "Our own script averages the atoms' charges, and gives any maximum of the density on a bond between two like atoms of a non-metal or metalloid to those atoms.", "The remaining notes are on the crystal's structure and ground state.", "The gap of a halide in r²SCAN is typically 25 to 35% too narrow, by our tests."], "values": {"mean_charges_e": {"Na": 0.91, "Ca": 1.67, "F": -0.86}, "mean_basin_volumes_Å3": {"Na": 8.8, "Ca": 11.5, "F": 17.0}}, "structure": {"cell": {"a": 5.959, "b": 8.319, "c": 5.751}, "sites": [["Na", "4c", 0.0515, 0.25, 0.507], ["Ca", "4a", 0, 0, 0], ["F", "4c", 0.4189, 0.25, 0.366], ["F", "8d", 0.1818, 0.5709, 0.323]], "relaxed_in": "r²SCAN", "starting_structure": "a guess, made by putting other elements into another crystal's structure, and relaxing or resizing it with learned potentials"}, "ground_state": {"method": "r²SCAN", "program": "our DFT code", "energy_above_hull_meV_per_atom": 70, "magnetic_order": "none"}, "run_times": {"this_property": ["Our DFT code, r²SCAN single point with Bader charges (20 atoms, 150 k-points): 34 s on 4 vCPUs (Intel Xeon)."]}}